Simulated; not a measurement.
{"formula": "GdYO3", "space_group": "Pnma", "property": "Bader charges", "method": {"name": "r²SCAN, with Bader's analysis of the density", "program": "our DFT code", "known_error": "In our tests on over 100 crystals, our DFT code's and VASP's mean charges of an element differed by 0.01 e in the median, and by about 0.3 e at most, in perchlorates, where our DFT code's match a calculation with all the electrons."}, "notes": ["A Bader charge is not an oxidation state: in a salt it's usually smaller, and in an alloy it also counts how the atoms share the space.", "Our own script averages the atoms' charges, and gives any maximum of the density on a bond between two like atoms of a non-metal or metalloid to those atoms.", "The remaining notes are on the crystal's structure and ground state.", "The gap in r²SCAN is typically 20 to 30% too narrow, by our tests.", "r²SCAN can choose the wrong magnetic order, or give one to a crystal that really has none."], "caution": "The crystal's structure or ground state is in some doubt; see the notes after the results.", "structure": {"cell": {"a": 5.955, "b": 8.471, "c": 5.694}, "sites": [["Gd", "4c", 0.0531, 0.25, 0.4785], ["Y", "4a", 0, 0, 0], ["O", "4c", 0.4221, 0.25, 0.6492], ["O", "8d", 0.1911, 0.5802, 0.688]], "relaxed_in": "r²SCAN", "starting_structure": "a guess, made by putting other elements into another crystal's structure, and relaxing or resizing it with learned potentials"}, "values": {"mean_charges_e": {"Gd": 2.12, "Y": 2.2, "O": -1.44}, "mean_basin_volumes_Å3": {"Gd": 15.2, "Y": 12.1, "O": 14.8}}, "ground_state": {"method": "r²SCAN", "program": "our DFT code", "energy_above_hull_meV_per_atom": 76, "magnetic_order": "antiferromagnetic"}, "notes_on_the_results": {"notes": ["The remaining notes are on the crystal's structure and ground state.", "Another structure of this formula, one built by analogy with a form of GdErO₃, in space group C2, lies 73 meV per atom below the crystal."]}, "run_times": {"this_property": ["Our DFT code, r²SCAN single point with Bader charges (20 atoms, 150 k-points, spin-polarised): 45 s on 16 vCPUs (AMD EPYC)."]}}